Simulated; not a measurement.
{"formula": "Al2GeS4", "space_group": "Cccm", "property": "band gap", "method": {"name": "HSE06, without phonons or spin–orbit coupling, but for the values that name the coupling", "program": "dft", "known_error": "In our tests on 150 semiconductors to which it gave 1 to 4 eV, HSE06 missed the measured gap by 0.3 eV on average, and was up to about 1 eV too narrow in ionic ones."}, "notes": ["Coordinates of k are in the reciprocal axes of the conventional cell."], "values": {"band_gap_eV": 2.92, "gap_type": "direct", "valence_top_at": "zone-boundary point k = (0, 1, 0)", "conduction_bottom_at": "zone-boundary point k = (0, 1, 0)", "least_direct_gap_eV": 2.92, "band_gap_with_spin_orbit_eV": 2.89}, "structure": {"cell": {"a": 5.944, "b": 9.948, "c": 9.92}, "sites": [["Al", "8l", 0.0016, 0.265, 0], ["Ge", "4a", 0, 0, 0.25], ["S", "8k", 0.25, 0.25, 0.1719], ["S", "8l", 0.2266, 0.9201, 0]], "relaxed_in": "r²SCAN", "starting_structure": "a guess, made by putting other elements into another crystal's structure, and relaxing or resizing it with learned potentials"}, "ground_state": {"method": "r²SCAN", "program": "dft", "energy_above_hull_meV_per_atom": 128, "band_gap_eV": 2.4, "magnetic_order": "none"}, "notes_on_the_results": {"notes": ["The gap with spin–orbit coupling is HSE06's, less the 0.03 eV that the coupling takes from the gap in r²SCAN on this structure."]}, "run_times": {"this_property": ["HSE06 single point with band energies (14 atoms, 32 k-points, bands at 1 k-point): 18 s on 16 vCPUs (AMD EPYC).", "r²SCAN+SOC single point with band energies (14 atoms, 32 k-points, with a search for the band edges over many further k-points): 14 s on 16 vCPUs (AMD EPYC).", "Together these used 8.5 vCPU-minutes.", "Of these, the runs added for a study of the band edges with spin–orbit coupling (methods run: r²SCAN+SOC) used 3.7 vCPU-minutes.", "A calculation may also rest on runs that weren't added for it."]}}